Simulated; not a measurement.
{"formula": "Ti5NbAl6", "space_group": "Immm", "property": "Bader charges", "method": {"name": "r²SCAN, with Bader's analysis of the density", "program": "our DFT code", "known_error": "In our tests on over 100 crystals, our DFT code's and VASP's mean charges of an element differed by 0.01 e in the median, and by about 0.3 e at most, in perchlorates, where our DFT code's match a calculation with all the electrons."}, "notes": ["Sites are numbered by element in the order of the structure's list, and are given only where an element's atoms differ by 0.05 e or more.", "A Bader charge is not an oxidation state: in a salt it's usually smaller, and in an alloy it also counts how the atoms share the space.", "Our own script averages the atoms' charges, and gives any maximum of the density on a bond between two like atoms of a non-metal or metalloid to those atoms.", "Electrons between the atoms, as in an electride, count as an atom's unless the density has a maximum there."], "caution": "The crystal's structure or ground state is in some doubt; see the notes after the results.", "structure": {"cell": {"a": 3.974, "b": 8.185, "c": 11.936}, "sites": [["Ti", "2a", 0, 0, 0], ["Ti", "4i", 0, 0, 0.3334], ["Ti", "4j", 0.5, 0, 0.1669], ["Nb", "2d", 0.5, 0, 0.5], ["Al", "4h", 0, 0.2514, 0.5], ["Al", "8l", 0, 0.2493, 0.1675]], "relaxed_in": "r²SCAN", "starting_structure": "a guess, made by putting other elements into another crystal's structure, and relaxing or resizing it with learned potentials"}, "values": {"mean_charges_e": {"Ti": 0.82, "Nb": -0.31, "Al": -0.63}, "charges_of_unlike_sites_e": {"Ti1": 0.76, "Ti2": 0.89, "Ti3": 0.76, "Al1": -0.56, "Al2": -0.66}, "mean_basin_volumes_Å3": {"Ti": 12.7, "Nb": 20.1, "Al": 18.4}}, "ground_state": {"method": "r²SCAN", "program": "our DFT code", "energy_above_hull_meV_per_atom": 0, "magnetic_order": "ferrimagnetic", "kind_of_order_is_decided_in_this_method": false}, "notes_on_the_results": {"notes": ["The remaining notes are on the crystal's structure and ground state.", "The magnetic order is undecided, since the lowest states are too close to rank with confidence. Only some starts reach its moments, and DFT often gives such a metal moments that the real one lacks, so this one's may not be real."]}, "run_times": {"this_property": ["Our DFT code, r²SCAN single point with Bader charges (12 atoms, 432 k-points, spin-polarised): 36 s on 16 vCPUs (AMD EPYC)."]}}